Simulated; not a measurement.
{"material": "amorphous Si₁₀Ge₆S₈₄", "family": "chalcogenide glasses", "design": {"Ge": 6, "As": 0, "Sb": 0, "Si": 10, "Ga": 0, "chalcogens": {"S": 100}}, "nominal_atomic_percent": {"Si": 10, "Ge": 6, "S": 84.0}, "method": "One small cell of this glass, which a learned potential quenched from the melt. r²SCAN-D3 in the DFT code relaxed the atoms without spin, in a cell whose volume the potential had set, and HSE06 was run on the result. A gap lies between a cell's highest filled and lowest empty levels at Γ. The gap without tail states leaves about four orbitals per hundred atoms out of each band. The formation energy is from the elements' crystals, with no correction. The quench is many orders of magnitude faster than any real melt's, and the glass has no hydrogen or pores, so a deposited film may be denser or lighter. This composition may crystallise or unmix when it is really melted. In tests r²SCAN-D3 lowered the potential's resting cells by 20 to 75 meV/atom, so the potential's structures are approximate.", "check_against_measurements": "None of these values has been checked against measurements.", "atoms_in_the_cell": {"Ge": 5, "S": 67, "Si": 8}, "shows_crystalline_order": false, "formation_energy_ev_per_atom": -0.2, "r2scan_gap_ev": 2.107, "r2scan_gap_without_tail_states_ev": 2.484, "hse06_gap_ev": 2.879, "hse06_gap_without_tail_states_ev": 3.288, "relaxation": {"converged": true, "steps": 33, "energy_change_ev": -2.585, "largest_force_left_ev_per_angstrom": 0.044}, "structure_from_the_learned_potential": {"cubic_cell_side_angstrom": 13.247, "positions_angstrom": {"Ge": [[7.966, 8.186, 10.638], [5.767, 10.406, 7.109], [3.073, 3.023, 4.417], [4.609, 0.158, 6.077], [2.655, 7.251, 11.729]], "S": [[7.054, 3.32, 5.628], [11.257, 0.46, 0.4], [6.129, 11.887, 5.501], [9.74, 2.76, 11.933], [11.321, 10.696, 3.062], [3.778, 7.958, 0.302], [3.143, 10.767, 3.658], [10.629, 9.658, 1.418], [6.195, 5.635, 7.727], [4.05, 2.904, 7.72], [5.776, 0.963, 12.736], [9.358, 12.903, 0.276], [8.504, 6.699, 12.212], [5.277, 13.028, 1.103], [9.839, 7.976, 2.253], [5.808, 8.14, 10.029], [8.609, 13.023, 2.177], [8.916, 1.683, 2.852], [0.986, 8.184, 2.447], [10.649, 4.922, 5.489], [12.327, 0.622, 8.117], [3.936, 4.991, 5.08], [1.912, 0.621, 0.709], [1.32, 12.816, 10.915], [4.501, 10.871, 12.004], [9.031, 6.226, 5.593], [0.496, 4.023, 2.536], [3.011, 0.767, 10.63], [12.713, 7.295, 3.562], [1.298, 2.508, 5.69], [6.72, 5.723, 12.479], [1.436, 12.191, 12.833], [10.701, 9.378, 6.261], [12.566, 2.392, 3.07], [9.568, 7.862, 9.117], [5.564, 11.109, 0.52], [9.289, 4.164, 8.333], [2.544, 8.958, 10.263], [9.153, 11.384, 8.286], [0.533, 6.735, 12.267], [2.144, 4.266, 10.445], [13.164, 11.408, 2.437], [0.499, 9.143, 10.088], [11.11, 4.619, 7.438], [6.248, 6.095, 1.211], [5.685, 11.576, 9.019], [4.2, 6.158, 1.176], [7.947, 10.262, 11.445], [12.968, 8.599, 11.899], [8.117, 2.953, 1.475], [4.534, 1.355, 4.193], [11.396, 6.639, 2.152], [12.652, 11.825, 7.939], [1.452, 3.546, 12.249], [7.253, 8.752, 6.774], [3.879, 9.247, 6.822], [2.405, 3.354, 2.291], [4.656, 2.67, 13.044], [10.734, 12.797, 5.4], [0.449, 1.24, 4.328], [0.703, 9.867, 5.588], [5.305, 1.283, 7.9], [2.675, 12.512, 6.77], [9.764, 3.72, 0.483], [11.426, 1.584, 11.937], [3.741, 5.501, 10.811], [10.907, 1.143, 6.707]], "Si": [[10.822, 11.354, 6.953], [5.291, 4.167, 6.484], [2.778, 1.866, 12.43], [2.677, 10.644, 5.744], [1.151, 10.037, 3.523], [5.991, 10.188, 10.605], [9.084, 9.342, 7.656], [7.939, 4.858, 6.815]]}}, "structure_relaxed_by_dft": {"cubic_cell_side_angstrom": 13.247, "positions_angstrom": {"Ge": [[7.845, 8.068, 10.791], [5.974, 10.371, 7.214], [3.414, 3.003, 4.35], [4.724, 0.123, 6.204], [2.225, 7.175, 11.596]], "S": [[7.412, 3.157, 5.867], [10.786, 13.136, 0.126], [6.314, 11.923, 5.671], [9.496, 2.831, 12.356], [11.46, 11.156, 3.145], [3.607, 7.856, 13.237], [3.327, 10.515, 3.555], [10.438, 9.947, 1.83], [6.478, 5.753, 7.585], [4.211, 3.016, 7.583], [5.749, 1.073, 12.135], [8.851, 12.894, 0.48], [8.374, 6.379, 12.182], [5.225, 0.167, 0.715], [10.016, 8.212, 2.836], [5.734, 8.125, 10.049], [8.461, 0.445, 2.491], [9.843, 1.795, 2.957], [1.29, 7.847, 2.691], [10.984, 4.78, 5.655], [12.208, 1.282, 7.412], [4.38, 4.97, 4.903], [1.524, 0.561, 0.268], [0.509, 12.48, 10.819], [4.366, 10.809, 12.116], [9.39, 6.132, 5.616], [1.391, 4.327, 2.343], [2.265, 0.159, 10.103], [12.981, 6.925, 3.701], [1.483, 2.704, 5.477], [6.758, 5.171, 12.41], [1.099, 11.935, 12.667], [11.019, 9.585, 6.781], [12.998, 3.062, 2.692], [9.578, 7.876, 9.389], [5.606, 11.457, 0.433], [9.602, 4.181, 8.474], [1.751, 9.063, 10.445], [9.293, 11.474, 8.788], [0.221, 6.458, 12.368], [1.635, 4.251, 9.978], [0.21, 11.322, 2.64], [12.927, 8.796, 10.335], [11.415, 4.844, 7.642], [5.932, 5.733, 1.021], [5.701, 11.5, 9.115], [3.94, 5.975, 0.824], [7.8, 10.11, 11.701], [12.534, 8.312, 12.269], [9.152, 3.652, 2.268], [4.887, 1.321, 4.346], [11.422, 6.788, 2.374], [12.62, 12.513, 7.865], [1.013, 3.22, 11.664], [7.612, 8.948, 6.815], [4.175, 9.132, 6.769], [2.982, 3.063, 2.141], [4.264, 2.485, 11.939], [10.083, 12.918, 5.649], [0.55, 1.663, 3.976], [1.004, 9.623, 5.717], [5.201, 1.288, 8.082], [2.732, 12.43, 6.534], [10.268, 4.073, 0.615], [10.907, 1.492, 11.915], [3.202, 5.46, 10.492], [10.19, 1.196, 7.055]], "Si": [[10.76, 11.649, 7.239], [5.621, 4.171, 6.428], [2.334, 1.526, 11.746], [2.954, 10.492, 5.675], [1.326, 9.775, 3.621], [5.891, 10.148, 10.753], [9.288, 9.49, 8.027], [8.264, 4.83, 6.897]]}}, "run_times": ["a learned potential's quench at 0.5 K/ps in LAMMPS, 4 melts to a run, 4 runs (400 atoms): 6,752 to 7,131 s each on 4 vCPUs (AMD EPYC).", "a learned potential's quench of 6 small cells in LAMMPS (80 atoms): 344 s on 4 vCPUs (AMD EPYC).", "r²SCAN-D3 relaxation, 6 runs (78 to 81 atoms): 97 to 330 s each on 16 vCPUs (AMD EPYC, Intel Xeon).", "r²SCAN-D3 single point, 6 runs (78 to 81 atoms): 6 to 10 s each on 16 vCPUs (AMD EPYC, Intel Xeon).", "HSE06 single point, 6 runs (78 to 81 atoms): 15 to 44 s each on 16 vCPUs (AMD EPYC, Intel Xeon)."]}